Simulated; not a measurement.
{"title": "Ordered monolayers of R–SO₃H (R = octyl) on bare rutile GeO₂(110)", "method": "Plane-wave PAW DFT in VASP 6.6.1, at 0 K with no vibrations. rev-vdW-DF2 relaxed the structures, and r²SCAN+rVV10, optB88-vdW and BEEF-vdW are single points on those. The three vdW-DFs use VASP's recommended PAW datasets at 500 eV, and r²SCAN+rVV10 harder ones at 600 eV. The single points have real-space projectors, a dipole correction and on a metal a finer mesh of k-points than the relaxations. Smearing is Gaussian, of 0.15 eV on a metal and otherwise 0.03, and energies are extrapolated to none. At each density, rigid molecules with extended chains were packed from random starts, the learned potential PET-MAD-S with D3 relaxed and varied the best of those, and DFT relaxed the lowest few. The free molecule is the lowest of up to four conformers, with its chain extended. A second search on the potential began from the lowest arrangements of the heads and their protons that it had found with ethyl tails.", "known_errors": "This kind of calculation missed our marks against measured monolayers, each of which was compared at its measured density, or else at the one with the lowest energy per molecule. For 33 layers the change of work function was off by 0.5 to 0.6 eV (69 to 87%, by the functional), mostly too negative, which is about as poor as guessing one value. Only 8 of those were measured from a clean face, and there rev-vdW-DF2 was off by 0.4 eV (56%). The tilts of 22 were off by 23° (109%), mostly too large. The thicknesses of 13 were off by 18%, and the densities of 18 by 19%, both mostly too small. The energies are unchecked. A second, harder search of 55 random layers found a packing over 0.1 eV lower for 3 of them, by up to 0.3 eV (16%). It moved their changes of work function, which depend strongly on the packing, by about 0.14 eV (12%) on average, and by up to 1.6 eV. Finer k-points moved 16 layers' energies by at most 0.02 eV (0.3% on average). The layer is a perfect crystal with at most three molecules in its cell, on a flat face. So small a cell can space the heads unevenly, which overstates a layer's crowding. A real layer has disordered chains, domains and pinholes, and may rebuild the face, as thiolates do on Cu, Ag and Au by binding adatoms. The search started from the stated form of the head, with acidic protons free to move, so another form may be lower. No barrier to forming the layer, or to its falling apart, was calculated. The energies leave out the entropy that a gas loses on binding, and any solvent, so they don't by themselves say which density forms. ", "face": {"name": "bare rutile GeO₂(110)", "made": "The slab was cut from the bulk crystal, with 4 trilayers, of which the lowest 2 are held. Its back is bare and relaxed. It keeps the lattice constants of r²SCAN+rVV10, and was relaxed again in each layer's own cell.", "caveat": "Binding on this face changes with the number of layers. On the bare slab, split water is bound about 0.1 eV (7%) more weakly than with five or six."}, "molecule": {"formula": "C₈H₁₈O₃S", "smiles": "OS(=O)(=O)CCCCCCCC", "R": "octyl"}, "equation": "R–SO₃H → RSO₃* + H*", "notation": "* marks what is on the face, and a negative energy is downhill from the clean face and the gas. The H* is on one of the face's anions. A tilt is from the face's normal, and the thickness runs from the clean face's highest atom to each molecule's highest, both other than H, and is averaged over the cell's molecules. The change of work function is that of the vacuum level over the face, against that under the slab. It leaves out band bending.", "layers": [{"molecules_per_nm²": 4.2, "area_per_molecule_Å²": 23.8, "molecules_in_the_cell": 3, "k_points": "3×2", "energy_of_the_equation_per_molecule_eV": {"rev-vdW-DF2": -2.38, "r²SCAN+rVV10": -2.71, "optB88-vdW": -2.77, "BEEF-vdW": -1.71}, "energy_per_area_in_rev-vdW-DF2_eV_per_nm²": -10.0, "change_of_work_function_eV": {"rev-vdW-DF2": -1.71, "r²SCAN+rVV10": -1.73, "optB88-vdW": -1.7, "BEEF-vdW": -1.63}, "tilt_of_each_tail_degrees": [44, 36, 38], "thickness_Å": 9.9, "gauche_bonds_within_the_cell's_tails": 1, "each_molecule's_bonds_to_the_face_Å": ["none", "O–Ge 2.04, O–Ge 2.09", "O–Ge 2.00, O–Ge 2.02"], "packings_relaxed_with_the_potential": 477, "DFT's_other_packings_above_it_eV_per_molecule": [0.03, 0.08], "notes_on_the_results": {"doubts": ["Not every molecule has a bond to the face, going by distances."]}}, {"molecules_per_nm²": 3.74, "area_per_molecule_Å²": 26.8, "molecules_in_the_cell": 2, "k_points": "2×3", "energy_of_the_equation_per_molecule_eV": {"rev-vdW-DF2": -2.52, "r²SCAN+rVV10": -2.87, "optB88-vdW": -2.93, "BEEF-vdW": -1.94}, "energy_per_area_in_rev-vdW-DF2_eV_per_nm²": -9.4, "change_of_work_function_eV": {"rev-vdW-DF2": -1.57, "r²SCAN+rVV10": -1.6, "optB88-vdW": -1.57, "BEEF-vdW": -1.5}, "tilt_of_each_tail_degrees": [36, 50], "thickness_Å": 9.2, "gauche_bonds_within_the_cell's_tails": 0, "each_molecule's_bonds_to_the_face_Å": ["O–Ge 1.98, O–Ge 2.03", "O–Ge 1.98"], "packings_relaxed_with_the_potential": 479, "DFT's_other_packings_above_it_eV_per_molecule": [0.02, 0.18]}, {"molecules_per_nm²": 2.8, "area_per_molecule_Å²": 35.7, "molecules_in_the_cell": 1, "k_points": "3×3", "energy_of_the_equation_per_molecule_eV": {"rev-vdW-DF2": -2.87, "r²SCAN+rVV10": -3.3, "optB88-vdW": -3.26, "BEEF-vdW": -2.3}, "energy_per_area_in_rev-vdW-DF2_eV_per_nm²": -8.0, "change_of_work_function_eV": {"rev-vdW-DF2": -1.87, "r²SCAN+rVV10": -1.92, "optB88-vdW": -1.87, "BEEF-vdW": -1.82}, "tilt_of_each_tail_degrees": [58], "thickness_Å": 7.1, "gauche_bonds_within_the_cell's_tails": 0, "each_molecule's_bonds_to_the_face_Å": ["O–Ge 2.02, O–Ge 2.04"], "packings_relaxed_with_the_potential": 239, "DFT's_other_packings_above_it_eV_per_molecule": [0.01, 0.01]}], "between_the_densities": {"molecules_per_nm²_with_the_lowest_energy_per_molecule": {"rev-vdW-DF2": 2.8, "r²SCAN+rVV10": 2.8, "optB88-vdW": 2.8, "BEEF-vdW": 2.8}, "one_density_is_within_0.05_eV_of_the_lowest_in_every_method": true, "energy_of_each_added_molecule_eV": {"from 2.80 to 3.74 per nm²": {"rev-vdW-DF2": -1.5, "r²SCAN+rVV10": -1.6, "optB88-vdW": -1.9, "BEEF-vdW": -0.9}, "from 3.74 to 4.20 per nm²": {"rev-vdW-DF2": -1.2, "r²SCAN+rVV10": -1.4, "optB88-vdW": -1.5, "BEEF-vdW": 0.1}}, "note": "An added molecule's energy is a small difference between two layers, which magnifies their errors several times."}, "structure_of_one_layer": {"molecules_per_nm²": 3.74, "cell_Å": [[6.976, 5.041, 0.0], [-3.643, 5.041, 0.0], [0.0, 0.0, 42.0]], "atoms_Å": ["O 5.15 7.56 1.00 held", "Ge 6.97 5.04 2.46 held", "Ge -0.66 3.36 2.07 held", "O 0.48 1.78 2.16 held", "O -1.81 4.94 2.16 held", "O 5.15 7.56 3.44 held", "O 6.97 5.04 4.26 held", "Ge 5.15 7.56 5.28 held", "Ge 1.16 0.84 5.51 held", "O -1.38 4.35 5.39 held", "O 0.05 2.37 5.39 held", "O 6.97 5.04 6.68 held", "O 5.14 7.57 7.30", "Ge 6.96 5.05 8.61", "Ge -0.67 3.37 8.50", "O 0.45 1.83 8.54", "O -1.78 4.92 8.59", "O 5.16 7.54 9.77", "O 6.91 5.11 10.47", "Ge 5.12 7.60 11.68", "Ge 1.09 0.85 11.75", "O -1.41 4.39 11.56", "O 0.03 2.43 11.73", "O 6.99 5.08 12.95", "O 0.50 4.20 1.00 held", "Ge 2.32 1.68 2.46 held", "Ge 1.67 5.04 2.07 held", "O 2.81 3.46 2.16 held", "O 0.52 6.62 2.16 held", "O 0.50 4.20 3.44 held", "O 2.32 1.68 4.26 held", "Ge 0.50 4.20 5.28 held", "Ge 3.49 2.52 5.51 held", "O 0.95 6.03 5.39 held", "O 2.38 4.05 5.39 held", "O 2.32 1.68 6.68 held", "O 0.49 4.22 7.30", "Ge 2.31 1.70 8.63", "Ge 1.66 5.06 8.52", "O 2.78 3.51 8.56", "O 0.54 6.60 8.61", "O 0.52 4.20 9.75", "O 2.27 1.75 10.54", "Ge 0.46 4.24 11.63", "Ge 3.46 2.58 11.74", "O 0.92 6.06 11.70", "O 2.32 4.10 11.85", "O 2.33 1.70 13.03", "O 2.83 5.88 1.00 held", "Ge 4.65 3.36 2.46 held", "Ge 3.99 6.72 2.07 held", "O 5.13 5.14 2.16 held", "O 2.85 8.31 2.16 held", "O 2.83 5.88 3.44 held", "O 4.65 3.36 4.26 held", "Ge 2.83 5.88 5.28 held", "Ge 5.81 4.20 5.51 held", "O 3.28 7.71 5.39 held", "O 4.70 5.73 5.39 held", "O 4.65 3.36 6.68 held", "O 2.81 5.90 7.31", "Ge 4.64 3.37 8.64", "Ge 3.98 6.72 8.53", "O 5.09 5.18 8.54", "O 2.86 8.27 8.59", "O 2.83 5.87 9.80", "O 4.62 3.44 10.55", "Ge 2.79 5.93 11.75", "Ge 5.84 4.27 11.81", "O 3.26 7.73 11.70", "O 4.66 5.79 11.84", "O 4.67 3.35 12.99", "O -1.79 2.74 13.65", "S -0.81 3.51 14.51", "O 0.13 4.34 13.64", "O -1.48 4.38 15.44", "C 0.16 2.27 15.37", "C 0.07 2.37 16.89", "C 0.96 1.28 17.49", "C 0.90 1.15 19.01", "C 1.76 -0.03 19.49", "C 1.65 -0.33 20.98", "C 2.51 -1.52 21.40", "C 2.41 -1.85 22.89", "H -0.21 1.31 14.98", "H 1.19 2.43 15.02", "H -0.97 2.24 17.22", "H 0.40 3.37 17.22", "H 2.00 1.45 17.17", "H 0.68 0.31 17.04", "H -0.15 0.99 19.33", "H 1.23 2.09 19.49", "H 2.81 0.16 19.22", "H 1.46 -0.93 18.92", "H 1.95 0.57 21.56", "H 0.59 -0.52 21.24", "H 2.22 -2.40 20.80", "H 3.57 -1.31 21.14", "H 3.03 -2.72 23.15", "H 2.73 -1.00 23.51", "H 1.37 -2.08 23.17", "O 2.57 6.07 13.71", "S 3.06 5.50 15.03", "O 2.16 4.50 15.57", "O 4.45 5.02 14.90", "C 3.05 6.91 16.12", "C 1.66 7.20 16.70", "C 1.72 8.36 17.69", "C 0.38 8.60 18.39", "C 0.42 9.77 19.38", "C -0.92 10.07 20.05", "C -0.87 11.28 20.98", "C -2.20 11.58 21.66", "H 3.76 6.64 16.93", "H 3.46 7.76 15.55", "H 1.28 6.29 17.19", "H 0.96 7.44 15.88", "H 2.02 9.28 17.16", "H 2.50 8.16 18.45", "H 0.08 7.68 18.93", "H -0.41 8.78 17.63", "H 0.77 10.68 18.84", "H 1.19 9.57 20.15", "H -1.69 10.23 19.27", "H -1.24 9.18 20.63", "H -0.08 11.12 21.74", "H -0.54 12.17 20.40", "H -2.14 12.48 22.30", "H -3.00 11.75 20.92", "H -2.51 10.74 22.30", "H 2.82 1.02 13.56", "H 4.47 3.94 13.82"]}, "run_times": ["rev-vdW-DF2 relaxation of a molecule in VASP, with the learned potential PET-MAD-S choosing the steps, 2 runs (30 atoms): 287 to 395 s each on 32 vCPUs (AMD EPYC).", "single points of a molecule in VASP, in rev-vdW-DF2, optB88-vdW, BEEF-vdW (30 atoms): 355 s on 32 vCPUs (AMD EPYC).", "single points of a molecule in VASP, in r²SCAN+rVV10 (30 atoms): 346 s on 32 vCPUs (AMD EPYC).", "search over packings with the learned potential PET-MAD-S and D3, 12 runs (96 to 186 atoms): 842 to 3,085 s each on 32 vCPUs (AMD EPYC, Intel Xeon).", "rev-vdW-DF2 relaxation in VASP, with the learned potential PET-MAD-S choosing the steps, 15 runs (72 to 186 atoms): 468 to 3,484 s each on 32 vCPUs (AMD EPYC, Intel Xeon).", "single points in VASP, in rev-vdW-DF2, optB88-vdW, BEEF-vdW, 5 runs (72 to 186 atoms): 679 to 2,940 s each on 32 vCPUs (AMD EPYC, Intel Xeon).", "single points in VASP, in r²SCAN+rVV10, 6 runs (48 to 186 atoms): 611 to 3,491 s each on 32 vCPUs (AMD EPYC, Intel Xeon).", "single points in VASP, in rev-vdW-DF2, with spin, 3 runs (78 to 186 atoms): 511 to 1,649 s each on 32 vCPUs (AMD EPYC, Intel Xeon).", "search over packings with the learned potential PET-MAD-S and D3, 6 runs (60 to 78 atoms): 304 to 592 s each on 16 vCPUs (AMD EPYC, Intel Xeon).", "rev-vdW-DF2 relaxation in VASP, with the learned potential PET-MAD-S choosing the steps, 3 runs (48 atoms): 533 to 821 s each on 16 vCPUs (AMD EPYC).", "single points in VASP, in rev-vdW-DF2, optB88-vdW, BEEF-vdW (48 atoms): 772 s on 16 vCPUs (AMD EPYC)."]}